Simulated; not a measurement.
{"formula": "Hg2SnF6", "space_group": "P-1", "property": "effective masses", "method": {"name": "r²SCAN+rVV10 without spin–orbit coupling or phonons, as the bare bands' conductivity masses, averaged over each edge's carriers at 300 K", "program": "The DFT code and BoltzTraP2 26.3.1", "known_error": "We have no test on bands as narrow as its holes', whose masses depend strongly on the functional, and whose real carriers often hop as small polarons, while in our tests the electrons' masses of 12 semiconductors were 8% off HSE06's."}, "notes": ["A carrier's mass is the harmonic mean over directions.", "The distance to the next band is the least at one k-point, among the states within 0.1 eV of the edge.", "Coordinates of k are in the reciprocal axes of the conventional cell.", "The remaining notes are on the crystal's structure and ground state.", "The gap of a halide in r²SCAN+rVV10 is typically 25 to 35% too narrow, by our tests."], "caution": "The crystal's structure or ground state is in some doubt; see the notes after the results.", "values": {"electron_mass_mₑ": 0.57, "electron_masses_by_direction_mₑ": {"at 10° from b": 0.3, "at 11° from [10−1]": 0.79, "at 22° from [1−11]": 1.4}, "electron_density_of_states_mass_mₑ": 0.66, "effective_density_of_conduction_states_at_300_K_per_cm3": 1.4e+19, "conduction_bottom_at": "zone-boundary point k = (0, 0.5, 0)", "distance_to_the_next_conduction_band_eV": 2.9, "hole_mass_mₑ": 4.1, "hole_masses_by_direction_mₑ": {"at 14° from a": 2.5, "at 23° from c": 4.0, "at 18° from the normal to the ac plane": 14}, "hole_density_of_states_mass_mₑ": 7.5, "effective_density_of_valence_states_at_300_K_per_cm3": 5.1e+20, "valence_top_at": "zone-boundary point k = (0.5, 0, −0.5)", "distance_to_the_next_valence_band_eV": 1.81}, "structure": {"cell": {"a": 5.176, "b": 5.853, "c": 4.986, "alpha": 79.82, "beta": 95.21, "gamma": 77.13}, "sites": [["Hg", "2i", 0.3824, 0.3493, 0.4277], ["Sn", "1a", 0, 0, 0], ["F", "2i", 0.0568, 0.3013, 0.796], ["F", "2i", 0.1924, 0.062, 0.3402], ["F", "2i", 0.3443, 0.8214, 0.9292]], "relaxed_in": "r²SCAN+rVV10", "starting_structure": "a guess, made by putting other elements into another crystal's structure, and relaxing or resizing it with learned potentials"}, "ground_state": {"method": "r²SCAN+rVV10", "program": "dft", "energy_above_hull_meV_per_atom": 0, "magnetic_order": "none"}, "notes_on_the_results": {"notes": ["The remaining notes are on the crystal's structure and ground state.", "The crystal's relaxation moved far from the starting structure."]}, "run_times": {"this_property": ["r²SCAN+rVV10 single point with band energies, 5 runs (9 atoms, 75 k-points): from 6 s (bands at 262 k-points) to 9 s (bands at 290 k-points) on 16 vCPUs (AMD EPYC), summing to 40 s.", "BoltzTraP2, band interpolation and Boltzmann transport (9 atoms, 2 bands, 723 irreducible k-points): 13 s on 4 vCPUs (AMD EPYC).", "Together these used 12 vCPU-minutes."]}}